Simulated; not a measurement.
{"material": "Pmn2₁ AgCd₂GaS₄(010) on R-3m TlErS₂(0001)", "family": "junctions of semiconductors and insulators", "design": {"substrate": "TlErS2", "film": "AgCd2GaS4", "fit": 1}, "method": "One abrupt interface between two stoichiometric slabs in vacuum, at 0 K, with the film strained to the substrate. Indices are on the axes of each space group's standard setting. Each crystal was relaxed beforehand in r²SCAN+rVV10 in VASP. The learned potential PET-MAD ranked its faces and endings, and with D3 chose the arrangement, and but for magnetic metals and some other magnets set the film's thinning and inner displacements and each slab's far face, which DFT holds as they are. r²SCAN+rVV10 in our DFT code (PAW, 480 eV, dipole correction) relaxed up to 6 Å on each side of the interface, and the same atoms of each slab alone, for up to three pairs of endings. The values are those of the pair with the highest work of separation less the cost of its two cuts, which is the potential's less what the bare slabs gain in DFT. Band edges are those of the unstrained bulk crystals in HSE06, plus any spin–orbit shift from r²SCAN in VASP, lined up by the atoms' potentials in each slab's middle, and followed to the interface along any field there.", "check_against_measurements": {"summary": "The valence offsets were compared with published measurements on 103 pairs, whatever face was measured, and the conduction offsets on 40, many of them derived from measured gaps. They were 0.91 and 0.93 eV off (root mean square). Half of the valence offsets were within 0.38 eV, but 19 missed by over 1 eV, and the worst by 3.9 eV. Sorted afterwards, those with a face that is said to be made neutral by a partly filled plane, or with a warning of a field, did no better than predicting no change, and those with a gap of over 6 eV were about 1.2 eV off. The work and the dipole are unchecked. About a fifth of the library was added after this comparison: most of its magnets, ordered alloys and semimetals, every crystal of over 24 atoms, and those with Pr, Nd or a noble gas.", "properties": {"valence offset": {"bar": "missed, with a mean error in a change of 0.92 eV, against a bar of 0.35 and 1.76 for predicting no change", "least_change_taken_as_resolved": "0.95 eV"}, "conduction offset": {"bar": "missed, with a mean error in a change of 0.70 eV, against a bar of 0.35 and 1.42 for predicting no change", "least_change_taken_as_resolved": "0.95 eV"}}}, "known_limit": "Where our DFT code holds a lanthanide's 4f shell in the core, it uses pslibrary's PAW files with an added f projector. That projector was set by agreement with VASP, so a repeat in VASP isn't wholly independent.", "warnings": ["The 4f electrons of Er are held in the core, as for a trivalent atom, by pslibrary's PAW files with an added f projector that was set by agreement with VASP.", "Nothing tests how far the two crystals would react in time, or whether this interface could be grown. Other faces, endings or oxygen contents can give very different values."], "caution": "Some of these results are doubtful; see the notes after them.", "substrate": {"formula": "TlErS2", "space_group": "R-3m", "lattice_lengths_A": [3.945, 3.945, 22.409], "face": "(0001)", "cells_in_the_ending": 2, "outer_planes_before_relaxing": "Tl, S₂ at 2.3 Å", "on_the_relaxed_bare_face": "each element's outermost atom lies at a depth of 0.0 Å for Tl, 1.8 Å for S and 3.3 Å for Er", "hse06_gap_eV": 1.81, "r2scan_rvv10_gap_without_spin_orbit_coupling_eV": 1.59, "spin_orbit_coupling_included": true, "bare_ionisation_energy_eV": 4.18, "bare_electron_affinity_eV": 2.37}, "film": {"formula": "AgCd2GaS4", "space_group": "Pmn2_1", "lattice_lengths_A": [8.135, 6.902, 6.609], "face": "(010)", "cells_in_the_ending": 1, "outer_planes_before_relaxing": "Cd₂S₂, AgGaS₂ at 1.1 Å", "on_the_relaxed_bare_face": "each element's outermost atom lies at a depth of 0.0 Å for S, 0.8 Å for Cd, 1.0 Å for Ga and 1.3 Å for Ag", "note": "The lattice lengths are the unstrained crystal's, and the bare levels the strained film's.", "hse06_gap_eV": 2.23, "r2scan_rvv10_gap_without_spin_orbit_coupling_eV": 1.56, "spin_orbit_coupling_included": true, "bare_ionisation_energy_eV": 6.63, "bare_electron_affinity_eV": 4.4}, "fit": "1 cell of AgCd₂GaS₄(010) on 4 of TlErS₂(0001), with [001] along [1-100], in 53.9 Å² and 112 atoms; the film is strained by +3.4% and −3.0% in the plane and +0.2% along its normal", "values": {"valence_offset_eV": -1.29, "conduction_offset_eV": -0.87, "work_of_separation_J_per_m2": 0.31, "shortest_distance_across_A": 3.15, "interface_dipole_eV": 1.16, "alignment": "staggered (type II), with the lower conduction edge in AgCd₂GaS₄ and the higher valence edge in TlErS₂"}, "standard_errors": {}, "definitions": {"valence_offset_eV": "The film's valence edge less the substrate's.", "conduction_offset_eV": "The film's conduction edge less the substrate's.", "work_of_separation_J_per_m2": "The energy to part the interface into two relaxed slabs, with the film still strained.", "shortest_distance_across_A": "The shortest distance between an atom of the substrate and one of the film.", "interface_dipole_eV": "How far joining raises the film's levels against the substrate's, from where a common vacuum level puts them."}, "search": ["the learned potential PET-MAD, with D3's dispersion, relaxed 32 placings, and has a work of separation of 0.33 J/m² for this one", "TlErS₂(0001) is made neutral by a partly filled outer plane, and ends, before relaxing and in 2 cells of its face, in Tl, S₂ at 2.3 Å", "AgCd₂GaS₄ ends, before relaxing and in one cell of its face, in Cd₂S₂, AgGaS₂ at 1.1 Å", "the potential has no spin, and was given Y in place of Er"], "other_endings": [], "bonding": "shortest distance across 3.15 Å (Cd–Tl, the film's atom first); contacts within 1.17 times their covalent radii and 0.7 Å of both atoms' shortest: Cd–Tl 3.7 per nm² at 3.15 Å", "structure": {"cell_A": [[-5.918, -3.417, 0.0], [3.945, -6.834, 0.0], [0.0, 0.0, 64.0]], "symbols": "Tl S S Er Er S S Tl Tl S S Er Er S S Tl Tl S S Er Er S S Tl Tl S S Er Er S S Tl Tl S S Er Er S S Tl Tl S S Er Er S S Tl Cd Cd S S S Ga Ag S S Ag Ga S S S Cd Cd Cd Cd S S S Ga Ag S S Ag Ga S S S Cd Cd Cd Cd S S S Ga Ag S S Ag Ga S S S Cd Cd Cd Cd S S S Ga Ag S S Ag Ga S S S Cd Cd", "substrate_atoms": 48, "positions_from_the_learned_potential_A": [[-2.07, -3.47, 7.36], [-3.92, -4.54, 9.29], [-0.04, -4.57, 9.22], [0.01, -2.27, 10.73], [-1.99, -5.7, 10.8], [-1.94, -3.39, 12.29], [1.94, -3.43, 12.27], [-0.0, -4.56, 14.53], [-3.95, -4.56, 14.53], [-1.97, -5.69, 16.78], [-0.0, -2.28, 16.78], [1.97, -3.42, 18.26], [-1.97, -3.42, 18.26], [-0.0, -4.56, 19.74], [-3.95, -4.56, 19.74], [-0.0, -2.28, 22.0], [-1.97, -5.69, 22.0], [-2.01, -3.43, 24.18], [-3.9, -6.8, 24.2], [-3.97, -4.56, 25.77], [0.02, -4.54, 25.67], [-0.02, -2.29, 27.17], [-1.94, -5.67, 27.25], [-1.93, -3.43, 29.12], [-0.09, -6.88, 7.36], [-1.95, -7.95, 9.29], [1.94, -7.99, 9.22], [1.99, -5.68, 10.73], [-0.02, -9.12, 10.8], [0.03, -6.81, 12.29], [3.91, -6.85, 12.27], [1.97, -7.97, 14.53], [-1.97, -7.97, 14.53], [-0.0, -9.11, 16.78], [1.97, -5.69, 16.78], [3.95, -6.83, 18.26], [-0.0, -6.83, 18.26], [1.97, -7.97, 19.74], [-1.97, -7.97, 19.74], [1.97, -5.69, 22.0], [-0.0, -9.11, 22.0], [-0.03, -6.85, 24.18], [-1.93, -10.22, 24.2], [-1.99, -7.98, 25.77], [2.0, -7.96, 25.69], [1.95, -5.7, 27.17], [0.05, -9.07, 27.28], [0.0, -6.78, 29.11], [-1.26, -7.51, 55.87], [-3.19, -4.16, 55.86], [0.69, -6.31, 56.64], [-1.17, -3.09, 56.64], [-3.57, -6.61, 55.6], [0.33, -4.37, 55.58], [-1.65, -0.96, 55.36], [-1.37, -9.9, 55.12], [-0.35, -4.75, 53.36], [-2.57, -6.04, 53.29], [-0.68, -9.5, 52.99], [1.31, -8.36, 53.02], [-2.31, -8.3, 52.0], [-4.39, -4.68, 52.0], [1.33, -6.05, 51.99], [-0.63, -2.64, 51.99], [-1.62, -7.77, 49.6], [-3.6, -4.35, 49.6], [0.54, -6.4, 49.6], [-1.32, -3.18, 49.6], [-3.62, -6.64, 48.55], [0.31, -4.38, 48.56], [-1.6, -0.93, 48.41], [-1.37, -9.89, 48.25], [-0.38, -4.77, 46.43], [-2.59, -6.05, 46.27], [-4.62, -2.67, 46.12], [1.31, -8.35, 46.13], [-2.31, -8.3, 45.08], [-4.39, -4.68, 45.08], [1.33, -6.05, 45.08], [-0.63, -2.64, 45.08], [-1.62, -7.77, 42.69], [-3.6, -4.35, 42.68], [0.54, -6.4, 42.68], [-1.32, -3.18, 42.69], [-3.62, -6.64, 41.63], [0.31, -4.38, 41.65], [-1.6, -0.93, 41.5], [-1.37, -9.89, 41.34], [-0.38, -4.77, 39.51], [-2.59, -6.05, 39.35], [-4.62, -2.67, 39.2], [1.31, -8.35, 39.22], [-2.31, -8.3, 38.17], [-4.39, -4.68, 38.16], [1.33, -6.05, 38.16], [-0.63, -2.64, 38.16], [-1.65, -7.78, 35.77], [-3.63, -4.35, 35.77], [0.54, -6.44, 35.78], [-1.36, -3.15, 35.79], [-3.66, -6.66, 34.72], [0.27, -4.4, 34.83], [-1.58, -0.93, 34.5], [-1.37, -9.89, 34.4], [-0.44, -4.8, 32.68], [-2.69, -6.09, 32.35], [-0.73, -9.52, 32.21], [1.3, -8.35, 32.23], [-2.23, -8.26, 31.1], [-4.33, -4.62, 31.1], [1.63, -5.9, 31.83], [-0.35, -2.45, 31.85]], "relaxed_positions_A": [[-2.07, -3.47, 7.36], [-3.92, -4.54, 9.29], [-0.04, -4.57, 9.22], [0.01, -2.27, 10.73], [-1.99, -5.7, 10.8], [-1.94, -3.39, 12.29], [1.94, -3.43, 12.27], [0.0, -4.56, 14.53], [-3.95, -4.56, 14.53], [-1.97, -5.69, 16.78], [0.0, -2.28, 16.78], [1.97, -3.42, 18.26], [-1.97, -3.42, 18.26], [0.0, -4.56, 19.74], [-3.95, -4.56, 19.74], [0.0, -2.28, 22.0], [-1.97, -5.69, 22.0], [-2.0, -3.42, 24.26], [-3.9, -6.81, 24.27], [-3.96, -4.56, 25.77], [0.03, -4.54, 25.71], [-0.0, -2.29, 27.18], [-1.94, -5.67, 27.25], [-1.91, -3.43, 29.06], [-0.09, -6.88, 7.36], [-1.95, -7.95, 9.29], [1.94, -7.99, 9.22], [1.99, -5.68, 10.73], [-0.02, -9.12, 10.8], [0.03, -6.81, 12.29], [3.91, -6.85, 12.27], [1.97, -7.97, 14.53], [-1.97, -7.97, 14.53], [0.0, -9.11, 16.78], [1.97, -5.69, 16.78], [3.95, -6.83, 18.26], [0.0, -6.83, 18.26], [1.97, -7.97, 19.74], [-1.97, -7.97, 19.74], [1.97, -5.69, 22.0], [0.0, -9.11, 22.0], [-0.02, -6.85, 24.26], [-1.93, -10.23, 24.28], [-1.98, -7.98, 25.77], [2.0, -7.95, 25.73], [1.96, -5.69, 27.18], [0.05, -9.08, 27.3], [0.02, -6.77, 29.06], [-1.28, -7.52, 55.82], [-3.21, -4.17, 55.82], [0.67, -6.32, 56.6], [-1.2, -3.1, 56.6], [-3.59, -6.62, 55.56], [0.31, -4.38, 55.53], [-1.67, -0.97, 55.32], [-1.39, -9.91, 55.08], [-0.37, -4.76, 53.32], [-2.59, -6.05, 53.25], [-0.7, -9.51, 52.95], [1.29, -8.37, 52.97], [-2.33, -8.31, 51.95], [-4.41, -4.69, 51.95], [1.31, -6.06, 51.95], [-0.65, -2.65, 51.95], [-1.64, -7.78, 49.56], [-3.62, -4.36, 49.56], [0.52, -6.41, 49.56], [-1.34, -3.19, 49.56], [-3.64, -6.65, 48.51], [0.29, -4.39, 48.52], [-1.62, -0.94, 48.37], [-1.39, -9.9, 48.21], [-0.4, -4.78, 46.38], [-2.61, -6.06, 46.23], [-4.64, -2.68, 46.07], [1.29, -8.36, 46.09], [-2.33, -8.31, 45.04], [-4.41, -4.69, 45.04], [1.31, -6.06, 45.04], [-0.65, -2.65, 45.04], [-1.64, -7.78, 42.65], [-3.62, -4.36, 42.64], [0.52, -6.41, 42.64], [-1.34, -3.19, 42.64], [-3.64, -6.65, 41.59], [0.29, -4.39, 41.6], [-1.62, -0.94, 41.45], [-1.39, -9.9, 41.29], [-0.4, -4.78, 39.47], [-2.61, -6.06, 39.31], [-4.64, -2.68, 39.16], [1.29, -8.36, 39.17], [-2.33, -8.31, 38.12], [-4.41, -4.69, 38.12], [1.31, -6.06, 38.12], [-0.65, -2.65, 38.12], [-1.67, -7.8, 35.71], [-3.65, -4.37, 35.7], [0.5, -6.43, 35.75], [-1.37, -3.18, 35.75], [-3.67, -6.67, 34.66], [0.26, -4.4, 34.75], [-1.6, -0.92, 34.54], [-1.4, -9.91, 34.35], [-0.46, -4.82, 32.62], [-2.69, -6.1, 32.27], [-0.75, -9.54, 32.15], [1.27, -8.37, 32.29], [-2.26, -8.28, 31.05], [-4.36, -4.64, 31.05], [1.57, -5.96, 31.67], [-0.43, -2.49, 31.68]], "largest_force_eV_per_A": 0.067}, "notes_on_the_results": {"warnings": ["TlErS₂'s bare levels, and so the dipole, are those of its partly filled plane, and may be far from a real surface's. So may the line-up, where the crystals hardly bond."]}, "run_times": ["structure search with the learned potential PET-MAD and D3 (112 atoms): 135 s on 16 vCPUs (AMD EPYC).", "r²SCAN+rVV10 potentials and edges of a bulk crystal in our DFT code, 2 runs (4 to 16 atoms): 5 to 10 s each on 16 vCPUs (AMD EPYC).", "HSE06 band edges of a bulk crystal in our DFT code (4 atoms): 23 s on 16 vCPUs (AMD EPYC).", "HSE06 band edges of a bulk crystal in our DFT code (16 atoms): 14 s on 16 vCPUs (AMD EPYC).", "r²SCAN+rVV10 relaxation of a slab in our DFT code, 3 runs (48 to 112 atoms): 60 to 338 s each on 16 vCPUs (Intel Xeon).", "r²SCAN+rVV10 single point of a slab in our DFT code, 3 runs (48 to 112 atoms): 38 to 215 s each on 16 vCPUs (Intel Xeon)."]}